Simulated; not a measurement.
{"formula": "Ba3Rh(BO3)3", "space_group": "R-3", "property": "elastic stiffness", "method": {"name": "r²SCAN, from the stresses under strains of about 1% with the atoms relaxed, at 0 K", "program": "dft", "known_error": "In our tests of r²SCAN on semiconductors and insulators without moments, the bulk modulus was typically 6% from the measured one (167 crystals), and the shear modulus 4%, mostly too high (57)."}, "notes": ["The constants are the independent ones, in Voigt's notation, with x along a and y in the plane of a and b.", "The first three moduli are a polycrystal's, as Hill's means of Reuss's and Voigt's bounds, and they give the sound speeds and the Debye temperature. The hydrostatic bulk modulus is a single crystal's, in the limit of zero pressure. The minimum conductivity is Cahill's estimate of what vibrations alone would carry in the same solid fully disordered, at high temperature, and isn't the crystal's.", "An elastically stable crystal can still have unstable vibrations.", "The remaining notes are on the crystal's structure and ground state.", "In our tests on compounds of Rh, Ir, Pd, Pt or Au with oxygen or a halogen, the gap in r²SCAN was typically 30 to 50% narrower than HSE06's, which may itself be too wide."], "structure": {"cell": {"a": 12.573, "c": 9.276}, "sites": [["Ba", "18f", 0.0372, 0.4699, 0.3014], ["Rh", "3a", 0, 0, 0], ["Rh", "3b", 0, 0, 0.5], ["B", "18f", 0.051, 0.1758, 0.2339], ["O", "18f", 0.0135, 0.2549, 0.1863], ["O", "18f", 0.0224, 0.8854, 0.1453], ["O", "18f", 0.0452, 0.1555, 0.3822]], "relaxed_in": "r²SCAN", "starting_structure": "a guess, made by putting other elements into another crystal's structure, and relaxing or resizing it with learned potentials"}, "values": {"bulk_modulus_GPa": 95.5, "shear_modulus_GPa": 43.2, "young_modulus_GPa": 113, "poisson_ratio": 0.3, "elastically_stable": true, "elastic_constants_GPa": {"C11": 135, "C12": 57.5, "C13": 74.9, "C33": 197, "C44": 49.6, "C14": 1.0, "C15": 11.3}, "density_g_per_cm3": 5.42, "hydrostatic_bulk_modulus_GPa": 93.1, "bulk_modulus_bounds_GPa": [93.1, 98.0], "shear_modulus_bounds_GPa": [41.5, 44.9], "universal_anisotropy_index": 0.47, "bulk_over_shear_modulus": 2.21, "young_moduli_along_x_y_z_GPa": [94.4, 94.4, 139], "linear_compressibilities_along_x_y_z_per_TPa": [4.57, 4.57, 1.6], "longitudinal_sound_speed_km_per_s": 5.31, "transverse_sound_speed_km_per_s": 2.82, "mean_sound_speed_km_per_s": 3.15, "debye_temperature_K": 397, "minimum_lattice_thermal_conductivity_W_per_m_K": 1.1}, "ground_state": {"method": "r²SCAN", "program": "dft", "energy_above_hull_meV_per_atom": 0, "magnetic_order": "none"}, "run_times": {"this_property": ["r²SCAN relaxation in a fixed cell for the elastic constants, 5 runs (32 atoms, 54 k-points): from 12 s (2 steps) to 50 s (5 steps) on 16 vCPUs, summing to 2.8 min."]}}